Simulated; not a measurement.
{"series": "Single impacts of Ar at 25 eV on α-cristobalite SiO₂(101) with 4.9 single silanols per nm², along the normal", "what_changes": "the aim", "about": "These values are gathered from the members' own records, and the series may have further members that aren't given here. A pair of members is compared in the methods that have both. The methods disagree on it if two put it in opposite orders, each by more than any stated margin, and it's otherwise too close to tell if one is within that margin. Signs are counted likewise. A percentage is null where the mean size is within the margin. Agreement between methods doesn't show that they're right.", "quantities": [{"quantity": "the share of its energy that the projectile takes away, in %", "methods_and_checks": ["Each value is from one trajectory of a neutral atom into a slab at rest, by Born–Oppenheimer dynamics in VASP in the functional that is named. It hasn't been checked against measurements. The periodic cells are small, which can change what leaves and the damage. Such cells were tested against much larger ones with Ar, on a learned potential. Where either cell lost an atom off its top, both lost as many in about 70%. The counts of broken bonds differed by 28% of their mean. Bonds are judged by distance."], "members": [{"member": "a point 0.1 Å from the highest Si atom", "note": "In r²SCAN: The Ar is reflected, and keeps 2.25 eV (9.0% of its energy). Nothing else leaves within 315 fs. No bond is left broken or new. Its own record lists a doubt.", "r²SCAN": 9.0}, {"member": "point 1 of an evenly scattered sequence", "note": "In r²SCAN: The Ar is still trapped at the end, and once relaxed lies 3.3 Å beneath the host's top, 2.59 Å from the nearest O. Nothing leaves within 236 fs. Once relaxed, atoms of the slab that have moved by over 1 Å: 3 H (the deepest began 0.1 Å above the host's top). The furthest move is 2.09 Å. Bonds between its remaining atoms that are broken: none. New ones: none. Its own record lists a doubt.", "r²SCAN": 0.0}]}, {"quantity": "the projectile's greatest depth beneath the host's highest atom, in Å", "methods_and_checks": ["Each value is from one trajectory of a neutral atom into a slab at rest, by Born–Oppenheimer dynamics in VASP in the functional that is named. It hasn't been checked against measurements."], "members": [{"member": "a point 0.1 Å from the highest Si atom", "note": "Its own record lists a doubt.", "r²SCAN": 0.14}, {"member": "point 1 of an evenly scattered sequence", "note": "Its own record lists a doubt.", "r²SCAN": 4.13}]}, {"quantity": "the greatest kinetic energy of any of the slab's atoms, in eV", "methods_and_checks": ["Each value is from one trajectory of a neutral atom into a slab at rest, by Born–Oppenheimer dynamics in VASP in the functional that is named. It hasn't been checked against measurements."], "members": [{"member": "a point 0.1 Å from the highest Si atom", "note": "Its own record lists a doubt.", "r²SCAN": 9.69}, {"member": "point 1 of an evenly scattered sequence", "note": "Its own record lists a doubt.", "r²SCAN": 5.22}]}, {"quantity": "the potential energy at the step with the greatest force on the projectile, in eV", "methods_and_checks": ["Single points in VASP on structures from one r²SCAN trajectory for each member, counted from the slab at rest and the projectile far away. All the methods share those structures, and what an impact leaves is partly chance, so their agreement doesn't make a jump between members a trend. No such energy has been checked against a measurement."], "members": [{"member": "a point 0.1 Å from the highest Si atom", "note": "Its own record lists a doubt.", "r²SCAN": 6.62, "r²SCAN+rVV10": 6.53, "PBEsol": 6.25, "RPBE": 6.92}, {"member": "point 1 of an evenly scattered sequence", "note": "Its own record lists a doubt.", "r²SCAN": 5.25, "r²SCAN+rVV10": 5.12, "PBEsol": 4.88, "RPBE": 5.71}], "agreement": {"margin": 0.2, "all methods": {"on_each_member's_sign": {"agree": 2, "disagree": 0}, "on_each_pair's_order": {"agree": 1, "disagree": 0}}, "r²SCAN+rVV10 against r²SCAN": {"on_each_member's_sign": {"agree": 2, "disagree": 0}, "on_each_pair's_order": {"agree": 1, "disagree": 0}, "mean_difference": -0.11, "mean_absolute_difference_as_percent_of_the_mean_size": 1.9, "mean_absolute_difference_in_changes_between_members_as_percent_of_their_mean_size": 2.9}, "PBEsol against r²SCAN": {"on_each_member's_sign": {"agree": 2, "disagree": 0}, "on_each_pair's_order": {"agree": 1, "disagree": 0}, "mean_difference": -0.37, "mean_absolute_difference_as_percent_of_the_mean_size": 6.2, "mean_absolute_difference_in_changes_between_members_as_percent_of_their_mean_size": 0.0}, "RPBE against r²SCAN": {"on_each_member's_sign": {"agree": 2, "disagree": 0}, "on_each_pair's_order": {"agree": 1, "disagree": 0}, "mean_difference": 0.38, "mean_absolute_difference_as_percent_of_the_mean_size": 6.4, "mean_absolute_difference_in_changes_between_members_as_percent_of_their_mean_size": 11.7}}}]}